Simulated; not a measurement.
{"material": "P-1 HfZrO₄(101) [baddeleyite (-101)] on Pbam Pb₃O₄(100)", "family": "junctions of semiconductors and insulators", "design": {"substrate": "Pb3O4", "film": "HfZrO4", "fit": 1}, "method": "One abrupt interface between two stoichiometric slabs in vacuum, at 0 K, with the film strained to the substrate. Indices are on the axes of each space group's standard setting. Each crystal was relaxed beforehand in r²SCAN+rVV10 in VASP. The learned potential PET-MAD ranked its faces and endings, and with D3 chose the arrangement, and but for magnetic metals and some other magnets set the film's thinning and inner displacements and each slab's far face, which DFT holds as they are. r²SCAN+rVV10 in our DFT code (PAW, 480 eV, dipole correction) relaxed up to 6 Å on each side of the interface, and the same atoms of each slab alone, for up to three pairs of endings. The values are those of the pair with the highest work of separation less the cost of its two cuts, which is the potential's less what the bare slabs gain in DFT. Band edges are those of the unstrained bulk crystals in HSE06, plus any spin–orbit shift from r²SCAN in VASP, lined up by the atoms' potentials in each slab's middle, and followed to the interface along any field there.", "check_against_measurements": {"summary": "The valence offsets were compared with published measurements on 103 pairs, whatever face was measured, and the conduction offsets on 40, many of them derived from measured gaps. They were 0.91 and 0.93 eV off (root mean square). Half of the valence offsets were within 0.38 eV, but 19 missed by over 1 eV, and the worst by 3.9 eV. Sorted afterwards, those with a face that is said to be made neutral by a partly filled plane, or with a warning of a field, did no better than predicting no change, and those with a gap of over 6 eV were about 1.2 eV off. The work and the dipole are unchecked. About a fifth of the library was added after this comparison: most of its magnets, ordered alloys and semimetals, every crystal of over 24 atoms, and those with Pr, Nd or a noble gas.", "properties": {"valence offset": {"bar": "missed, with a mean error in a change of 0.92 eV, against a bar of 0.35 and 1.76 for predicting no change", "least_change_taken_as_resolved": "0.95 eV"}, "conduction offset": {"bar": "missed, with a mean error in a change of 0.70 eV, against a bar of 0.35 and 1.42 for predicting no change", "least_change_taken_as_resolved": "0.95 eV"}}}, "warnings": ["Under this face, HfZrO₄'s ordered cell has planes with unlike shares of Hf and Zr, where a random alloy's are alike. So its bare levels and the values belong to this ordering and ending, and needn't be the alloy's.", "HfZrO₄ is a small ordered cell, which stands for a crystal whose mixed atoms are usually disordered. Its gap and band edges may differ from a random one's by a few tenths of an eV.", "Nothing tests how far the two crystals would react in time, or whether this interface could be grown. Other faces, endings or oxygen contents can give very different values."], "caution": "Some of these results are doubtful; see the notes after them.", "substrate": {"formula": "Pb3O4", "space_group": "Pbam", "lattice_lengths_A": [6.808, 9.883, 3.439], "face": "(100)", "cells_in_the_ending": 1, "outer_planes_before_relaxing": "O₂, Pb₃ at 1.1 Å, O₂ at 2.2 Å", "on_the_relaxed_bare_face": "each element's outermost atom lies at a depth of 0.0 Å for O and 0.9 Å for Pb", "hse06_gap_eV": 1.74, "r2scan_rvv10_gap_without_spin_orbit_coupling_eV": 1.23, "spin_orbit_coupling_included": true, "bare_ionisation_energy_eV": 6.44, "bare_electron_affinity_eV": 4.7}, "film": {"formula": "HfZrO4", "space_group": "P-1", "lattice_lengths_A": [5.118, 5.194, 5.295], "face": "(101)", "cells_in_the_ending": 1, "outer_planes_before_relaxing": "O, HfO at 0.7 Å, HfO at 1.1 Å, O₂ at 1.9 Å (the cut goes through a plane of O₂, and leaves it partly filled, with O)", "on_the_relaxed_bare_face": "each element's outermost atom lies at a depth of 0.0 Å for O, 0.8 Å for Hf and 2.5 Å for Zr", "note": "The lattice lengths are the unstrained crystal's, and the bare levels the strained film's.", "hse06_gap_eV": 5.37, "r2scan_rvv10_gap_without_spin_orbit_coupling_eV": 4.29, "spin_orbit_coupling_included": true, "bare_ionisation_energy_eV": 7.39, "bare_electron_affinity_eV": 2.02}, "fit": "2 cells of HfZrO₄(101) on 2 of Pb₃O₄(100), with [10-1] along [001], in 68.0 Å² and 218 atoms; the film is strained by +2.1% and −4.9% in the plane and +2.1% along its normal", "values": {"valence_offset_eV": -0.99, "conduction_offset_eV": 2.64, "work_of_separation_J_per_m2": 1.28, "shortest_distance_across_A": 2.01, "interface_dipole_eV": -0.04, "alignment": "straddling (type I), with the lower conduction edge in Pb₃O₄ and the higher valence edge in Pb₃O₄"}, "standard_errors": {}, "definitions": {"valence_offset_eV": "The film's valence edge less the substrate's.", "conduction_offset_eV": "The film's conduction edge less the substrate's.", "work_of_separation_J_per_m2": "The energy to part the interface into two relaxed slabs, with the film still strained.", "shortest_distance_across_A": "The shortest distance between an atom of the substrate and one of the film.", "interface_dipole_eV": "How far joining raises the film's levels against the substrate's, from where a common vacuum level puts them."}, "search": ["the learned potential PET-MAD, with D3's dispersion, relaxed 32 placings of 2 pairs of endings, and has a work of separation of 1.33 J/m² for this one", "Pb₃O₄ ends, before relaxing and in one cell of its face, in O₂, Pb₃ at 1.1 Å, O₂ at 2.2 Å", "HfZrO₄ ends, before relaxing and in one cell of its face, in O, HfO at 0.7 Å, HfO at 1.1 Å, O₂ at 1.9 Å (the cut goes through a plane of O₂, and leaves it partly filled, with O)", "HfZrO₄'s indices are on its ordered cell's axes, and its (101) is the (-101) face of its parent baddeleyite"], "other_endings": ["in the same DFT with HfZrO₄ ending in O, ZrO at 0.7 Å, ZrO at 1.1 Å, O₂ at 1.9 Å (the cut goes through a plane of O₂, and leaves it partly filled, with O), which ranks 0.12 J/m² behind: valence offset −0.98 eV, conduction offset +2.65 eV, dipole −0.15 eV and work of separation 1.16 J/m², with a bare ionisation energy of 7.27 eV for HfZrO₄ and Zr–O nearest across (its joined cell's furthest atom, of O, moved 2.11 Å; less sure, for a rearranged joined cell and the start of a reaction or of mixing)"], "bonding": "shortest distance across 2.01 Å (Hf–O, the film's atom first); contacts within 1.17 times their covalent radii and 0.7 Å of both atoms' shortest: Hf–O 5.9 per nm² at 2.01–2.29 Å, O–Pb 2.9 per nm² at 2.15–2.27 Å", "structure": {"cell_A": [[6.878, 0.0, 0.0], [0.0, 9.883, 0.0], [0.0, 0.0, 57.6]], "symbols": "O O Pb Pb Pb O O O O Pb Pb Pb O O O O Pb Pb Pb O O O O Pb Pb Pb O O O O Pb Pb Pb O O O O Pb Pb Pb O O O O Pb Pb Pb O O O O Pb Pb Pb O O O O Pb Pb Pb O O O O Pb Pb Pb O O O O Pb Pb Pb O O O O Pb Pb Pb O O O O Pb Pb Pb O O O O Pb Pb Pb O O O Zr O O Zr O O Hf O O Hf O O Zr O O Zr O O Hf O O Hf O O Zr O O Zr O O Hf O O Hf O O Zr O O Zr O O Hf O O Hf O O Zr O O Zr O O Hf O O Hf O O Zr O O Zr O O Hf O O Hf O O Zr O O Zr O O Hf O O Hf O O Zr O O Zr O O Hf O O Hf O O Zr O O Zr O O Hf O O Hf O O Zr O O Zr O O Hf O O Hf O", "substrate_atoms": 98, "positions_from_the_learned_potential_A": [[1.72, 1.01, 6.99], [0.0, 8.01, 7.02], [1.72, 3.1, 8.04], [0.0, 0.05, 7.9], [1.72, 6.94, 8.0], [0.0, 1.98, 9.04], [1.72, 8.99, 9.08], [1.72, 4.05, 10.28], [6.88, 6.85, 10.37], [1.72, 1.83, 11.36], [0.0, 4.95, 11.39], [1.72, 8.05, 11.4], [0.0, 3.03, 12.4], [1.72, 5.83, 12.49], [1.72, 0.89, 13.68], [0.0, 7.97, 13.78], [1.72, 3.09, 14.74], [0.0, 0.0, 14.79], [1.72, 6.79, 14.84], [0.0, 1.91, 15.8], [1.72, 8.99, 15.9], [1.72, 4.05, 17.09], [0.0, 6.85, 17.18], [1.72, 1.85, 18.14], [0.0, 4.94, 18.19], [1.72, 8.04, 18.25], [0.0, 3.03, 19.2], [1.72, 5.83, 19.3], [1.72, 0.89, 20.49], [0.0, 7.97, 20.59], [1.72, 3.09, 21.54], [0.0, 0.0, 21.6], [1.72, 6.79, 21.65], [0.0, 1.91, 22.61], [1.72, 8.99, 22.7], [1.72, 4.05, 23.89], [0.0, 6.85, 23.99], [1.73, 1.86, 24.79], [0.01, 4.97, 25.01], [1.7, 8.04, 25.14], [0.09, 3.06, 26.09], [1.74, 5.81, 26.13], [1.87, 0.96, 27.45], [6.73, 8.26, 27.02], [1.82, 3.16, 28.03], [0.02, 0.17, 28.2], [2.08, 6.76, 28.69], [0.08, 2.41, 29.28], [1.41, 8.82, 29.32], [5.16, 1.01, 6.99], [3.44, 8.01, 7.02], [5.16, 3.1, 8.04], [3.44, 0.05, 7.9], [5.16, 6.94, 8.0], [3.44, 1.98, 9.04], [5.16, 8.99, 9.08], [5.16, 4.05, 10.28], [3.44, 6.85, 10.37], [5.16, 1.83, 11.36], [3.44, 4.95, 11.39], [5.16, 8.05, 11.4], [3.44, 3.03, 12.4], [5.16, 5.83, 12.49], [5.16, 0.89, 13.68], [3.44, 7.97, 13.78], [5.16, 3.09, 14.74], [3.44, 0.0, 14.79], [5.16, 6.79, 14.84], [3.44, 1.91, 15.8], [5.16, 8.99, 15.9], [5.16, 4.05, 17.09], [3.44, 6.85, 17.18], [5.16, 1.85, 18.14], [3.44, 4.94, 18.19], [5.16, 8.04, 18.25], [3.44, 3.03, 19.2], [5.16, 5.83, 19.3], [5.16, 0.89, 20.49], [3.44, 7.97, 20.59], [5.16, 3.09, 21.54], [3.44, 0.0, 21.6], [5.16, 6.79, 21.65], [3.44, 1.91, 22.61], [5.16, 8.99, 22.7], [5.16, 4.05, 23.89], [3.44, 6.85, 23.99], [5.18, 1.9, 25.01], [3.44, 4.98, 24.97], [5.12, 8.15, 25.0], [3.4, 3.01, 25.9], [5.15, 5.79, 26.16], [5.04, 0.94, 27.49], [3.59, 8.08, 27.39], [5.03, 3.23, 28.4], [3.5, 9.78, 28.78], [5.44, 6.86, 28.24], [3.51, 1.85, 29.7], [3.75, 7.69, 29.9], [0.97, 6.22, 50.61], [6.06, 5.73, 49.74], [4.02, 6.81, 49.74], [4.4, 9.35, 49.59], [2.46, 0.59, 49.42], [0.55, 9.34, 49.03], [6.2, 7.0, 48.29], [4.23, 7.95, 48.04], [2.15, 6.83, 47.83], [2.66, 9.28, 47.53], [0.67, 8.28, 47.34], [5.63, 9.11, 46.97], [4.33, 6.64, 46.41], [2.47, 5.83, 45.89], [0.41, 6.86, 45.71], [0.9, 9.35, 45.53], [5.72, 0.51, 45.4], [3.81, 9.64, 44.83], [2.58, 7.16, 44.37], [0.65, 7.92, 43.88], [5.46, 6.9, 43.71], [6.01, 9.33, 43.5], [3.94, 8.3, 43.33], [2.01, 9.06, 42.83], [0.78, 6.59, 42.38], [5.74, 5.85, 41.84], [3.69, 6.88, 41.67], [4.21, 9.36, 41.49], [2.15, 0.51, 41.32], [0.23, 9.65, 40.77], [5.88, 7.17, 40.32], [3.95, 7.94, 39.83], [1.88, 6.91, 39.66], [2.43, 9.34, 39.45], [0.36, 8.32, 39.28], [5.31, 9.07, 38.78], [4.08, 6.6, 38.33], [2.16, 5.86, 37.79], [0.11, 6.89, 37.62], [0.63, 9.37, 37.44], [5.45, 0.52, 37.27], [3.53, 9.66, 36.72], [2.3, 7.19, 36.27], [0.38, 7.92, 35.73], [5.22, 6.91, 35.57], [5.73, 9.35, 35.44], [3.68, 8.3, 35.26], [1.75, 9.09, 34.78], [0.48, 6.63, 34.16], [5.48, 5.89, 33.63], [3.42, 6.8, 33.61], [3.99, 9.32, 33.43], [1.9, 0.61, 33.3], [6.81, 9.62, 32.79], [5.56, 7.26, 32.01], [3.52, 7.93, 31.87], [1.66, 6.96, 31.61], [2.21, 9.42, 31.61], [0.27, 8.48, 31.26], [5.8, 9.3, 29.89], [0.97, 1.28, 50.61], [6.06, 0.79, 49.74], [4.02, 1.87, 49.74], [4.4, 4.41, 49.59], [2.46, 5.53, 49.42], [0.55, 4.4, 49.03], [6.2, 2.06, 48.29], [4.23, 3.01, 48.04], [2.15, 1.89, 47.83], [2.66, 4.34, 47.53], [0.67, 3.34, 47.34], [5.63, 4.16, 46.97], [4.33, 1.69, 46.41], [2.47, 0.89, 45.89], [0.41, 1.92, 45.71], [0.9, 4.41, 45.53], [5.72, 5.46, 45.4], [3.81, 4.7, 44.83], [2.58, 2.22, 44.37], [0.65, 2.98, 43.88], [5.46, 1.96, 43.71], [6.01, 4.39, 43.5], [3.94, 3.36, 43.33], [2.01, 4.12, 42.83], [0.78, 1.65, 42.38], [5.74, 0.91, 41.84], [3.69, 1.94, 41.67], [4.21, 4.42, 41.49], [2.15, 5.45, 41.32], [0.23, 4.71, 40.77], [5.88, 2.23, 40.32], [3.95, 2.99, 39.83], [1.88, 1.97, 39.66], [2.43, 4.4, 39.45], [0.36, 3.37, 39.28], [5.31, 4.13, 38.78], [4.08, 1.66, 38.33], [2.16, 0.92, 37.79], [0.11, 1.95, 37.62], [0.63, 4.43, 37.44], [5.45, 5.46, 37.27], [3.53, 4.72, 36.72], [2.3, 2.24, 36.27], [0.37, 3.04, 35.77], [5.17, 2.01, 35.65], [5.7, 4.43, 35.36], [3.65, 3.42, 35.18], [1.74, 4.17, 34.71], [0.43, 1.73, 34.28], [5.44, 0.93, 33.8], [3.49, 1.94, 33.6], [3.91, 4.38, 33.24], [1.85, 5.38, 33.03], [6.77, 4.64, 32.66], [5.5, 2.01, 32.06], [3.58, 2.95, 31.6], [1.59, 2.02, 31.81], [2.07, 4.34, 31.22], [0.04, 3.19, 31.25], [5.03, 4.0, 30.55]], "relaxed_positions_A": [[1.72, 1.01, 6.99], [0.0, 8.01, 7.02], [1.72, 3.1, 8.04], [0.0, 0.05, 7.9], [1.72, 6.94, 8.0], [0.0, 1.98, 9.04], [1.72, 8.99, 9.08], [1.72, 4.05, 10.28], [6.88, 6.85, 10.37], [1.72, 1.83, 11.36], [0.0, 4.95, 11.39], [1.72, 8.05, 11.4], [0.0, 3.03, 12.4], [1.72, 5.83, 12.49], [1.72, 0.89, 13.68], [0.0, 7.97, 13.78], [1.72, 3.09, 14.74], [0.0, 0.0, 14.79], [1.72, 6.79, 14.84], [0.0, 1.91, 15.8], [1.72, 8.99, 15.9], [1.72, 4.05, 17.09], [0.0, 6.85, 17.18], [1.72, 1.85, 18.14], [0.0, 4.94, 18.19], [1.72, 8.04, 18.25], [0.0, 3.03, 19.2], [1.72, 5.83, 19.3], [1.72, 0.89, 20.49], [0.0, 7.97, 20.59], [1.72, 3.09, 21.54], [0.0, 0.0, 21.6], [1.72, 6.79, 21.65], [0.0, 1.91, 22.61], [1.72, 8.99, 22.7], [1.72, 4.05, 23.89], [0.0, 6.85, 23.99], [1.73, 1.86, 24.8], [0.01, 4.97, 25.01], [1.7, 8.02, 25.19], [0.08, 3.06, 26.07], [1.73, 5.82, 26.12], [1.87, 0.95, 27.42], [6.74, 8.24, 27.02], [1.87, 3.11, 28.07], [0.04, 0.15, 28.19], [2.08, 6.72, 28.74], [0.1, 2.37, 29.27], [1.43, 8.8, 29.31], [5.16, 1.01, 6.99], [3.44, 8.01, 7.02], [5.16, 3.1, 8.04], [3.44, 0.05, 7.9], [5.16, 6.94, 8.0], [3.44, 1.98, 9.04], [5.16, 8.99, 9.08], [5.16, 4.05, 10.28], [3.44, 6.85, 10.37], [5.16, 1.83, 11.36], [3.44, 4.95, 11.39], [5.16, 8.05, 11.4], [3.44, 3.03, 12.4], [5.16, 5.83, 12.49], [5.16, 0.89, 13.68], [3.44, 7.97, 13.78], [5.16, 3.09, 14.74], [3.44, 0.0, 14.79], [5.16, 6.79, 14.84], [3.44, 1.91, 15.8], [5.16, 8.99, 15.9], [5.16, 4.05, 17.09], [3.44, 6.85, 17.18], [5.16, 1.85, 18.14], [3.44, 4.94, 18.19], [5.16, 8.04, 18.25], [3.44, 3.03, 19.2], [5.16, 5.83, 19.3], [5.16, 0.89, 20.49], [3.44, 7.97, 20.59], [5.16, 3.09, 21.54], [3.44, 0.0, 21.6], [5.16, 6.79, 21.65], [3.44, 1.91, 22.61], [5.16, 8.99, 22.7], [5.16, 4.05, 23.89], [3.44, 6.85, 23.99], [5.18, 1.9, 25.0], [3.44, 4.98, 24.97], [5.13, 8.13, 25.04], [3.41, 3.02, 25.9], [5.15, 5.82, 26.13], [5.05, 0.92, 27.48], [3.59, 8.05, 27.41], [5.07, 3.21, 28.38], [3.51, 9.76, 28.8], [5.44, 6.86, 28.28], [3.5, 1.86, 29.66], [3.76, 7.67, 29.9], [0.97, 6.21, 50.6], [6.06, 5.72, 49.73], [4.03, 6.79, 49.72], [4.41, 9.34, 49.58], [2.46, 0.57, 49.41], [0.56, 9.33, 49.01], [6.2, 6.99, 48.28], [4.23, 7.94, 48.03], [2.16, 6.82, 47.82], [2.67, 9.27, 47.52], [0.68, 8.27, 47.32], [5.64, 9.09, 46.96], [4.34, 6.62, 46.4], [2.47, 5.82, 45.87], [0.42, 6.85, 45.7], [0.91, 9.34, 45.52], [5.72, 0.5, 45.38], [3.82, 9.63, 44.81], [2.58, 7.15, 44.36], [0.65, 7.91, 43.87], [5.47, 6.89, 43.7], [6.02, 9.32, 43.49], [3.95, 8.29, 43.32], [2.02, 9.05, 42.82], [0.79, 6.58, 42.37], [5.75, 5.84, 41.83], [3.7, 6.86, 41.66], [4.22, 9.35, 41.48], [2.16, 0.5, 41.31], [0.24, 9.64, 40.76], [5.88, 7.16, 40.31], [3.95, 7.92, 39.81], [1.89, 6.9, 39.64], [2.44, 9.33, 39.44], [0.37, 8.3, 39.27], [5.32, 9.06, 38.77], [4.09, 6.59, 38.32], [2.17, 5.85, 37.78], [0.12, 6.88, 37.61], [0.64, 9.36, 37.42], [5.46, 0.51, 37.25], [3.54, 9.65, 36.71], [2.31, 7.17, 36.26], [0.39, 7.91, 35.73], [5.23, 6.91, 35.56], [5.74, 9.34, 35.42], [3.68, 8.29, 35.26], [1.75, 9.08, 34.76], [0.49, 6.63, 34.14], [5.48, 5.87, 33.64], [3.43, 6.79, 33.6], [3.99, 9.31, 33.43], [1.9, 0.6, 33.3], [6.81, 9.62, 32.77], [5.57, 7.26, 32.01], [3.53, 7.92, 31.88], [1.66, 6.95, 31.58], [2.21, 9.4, 31.61], [0.28, 8.47, 31.26], [5.8, 9.26, 29.85], [0.97, 1.27, 50.6], [6.06, 0.78, 49.73], [4.03, 1.85, 49.72], [4.41, 4.39, 49.58], [2.46, 5.52, 49.41], [0.56, 4.39, 49.01], [6.2, 2.05, 48.28], [4.23, 2.99, 48.03], [2.16, 1.88, 47.82], [2.67, 4.32, 47.52], [0.68, 3.33, 47.32], [5.64, 4.15, 46.96], [4.34, 1.68, 46.4], [2.47, 0.88, 45.87], [0.42, 1.9, 45.7], [0.91, 4.4, 45.52], [5.72, 5.44, 45.38], [3.82, 4.69, 44.81], [2.58, 2.21, 44.36], [0.65, 2.97, 43.87], [5.47, 1.95, 43.7], [6.02, 4.37, 43.49], [3.95, 3.35, 43.32], [2.02, 4.11, 42.82], [0.79, 1.64, 42.37], [5.75, 0.89, 41.83], [3.7, 1.92, 41.66], [4.22, 4.41, 41.48], [2.16, 5.44, 41.31], [0.24, 4.7, 40.76], [5.88, 2.22, 40.31], [3.95, 2.98, 39.81], [1.89, 1.96, 39.64], [2.44, 4.39, 39.44], [0.37, 3.36, 39.27], [5.32, 4.12, 38.77], [4.09, 1.65, 38.32], [2.17, 0.91, 37.78], [0.12, 1.94, 37.61], [0.64, 4.42, 37.42], [5.46, 5.45, 37.25], [3.54, 4.71, 36.71], [2.31, 2.23, 36.26], [0.37, 3.03, 35.77], [5.18, 2.0, 35.64], [5.71, 4.42, 35.34], [3.65, 3.41, 35.18], [1.74, 4.16, 34.7], [0.44, 1.73, 34.26], [5.44, 0.92, 33.8], [3.49, 1.93, 33.59], [3.91, 4.38, 33.22], [1.84, 5.38, 33.03], [6.77, 4.62, 32.65], [5.51, 2.0, 32.05], [3.58, 2.95, 31.6], [1.61, 2.01, 31.79], [2.07, 4.33, 31.19], [0.05, 3.17, 31.25], [5.05, 3.97, 30.52]], "largest_force_eV_per_A": 0.071}, "notes_on_the_results": {"warnings": ["HfZrO₄'s bare levels, and so the dipole, are those of its partly filled plane, and may be far from a real surface's. So may the line-up, where the crystals hardly bond.", "The joined cell has rearranged, moving an atom of O in Pb₃O₄ by 2.0 Å, and another search could end elsewhere.", "The crystals have begun to react or mix, and the values include that. These atoms have lost at least half of their shortest bonds to their own crystal, and are bonded to the other: 1 O of HfZrO₄ (from Hf to Pb)."]}, "run_times": ["structure search with the learned potential PET-MAD and D3 (218 atoms): 663 s on 16 vCPUs (AMD EPYC).", "r²SCAN+rVV10 potentials and edges of a bulk crystal in our DFT code, 2 runs (12 to 14 atoms): 6 to 8 s each on 16 vCPUs (AMD EPYC).", "HSE06 band edges of a bulk crystal in our DFT code, 2 runs (12 to 14 atoms): 9 to 11 s each on 16 vCPUs (AMD EPYC, Intel Xeon).", "r²SCAN+rVV10 relaxation of a slab in our DFT code, 5 runs (98 to 218 atoms): 95 to 742 s each on 16 vCPUs (Intel Xeon).", "r²SCAN+rVV10 single point of a slab in our DFT code, 5 runs (98 to 218 atoms): 77 to 345 s each on 16 vCPUs (Intel Xeon)."]}